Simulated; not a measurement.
{"formula": "CeGdPt6", "space_group": "P4/mmm", "property": "orbital make-up of the electronic states", "method": {"name": "r²SCAN, with Löwdin's projections of the states", "program": "our DFT code", "known_error": "In our tests on 61 crystals, our DFT code and VASP agreed within 0.05 eV on a centre and 1 point on a share nine times in ten, but another choice of orbitals often changes a share by 10 to 60% of itself, and typically moves a centre by 0.1 eV, or by 0.3 for an early metal's d and 0.7 for a metal's p."}, "notes": ["Our DFT code projects the states on free atoms' orbitals, made orthogonal by Löwdin's method, and our own script averages over energy, so counts and shares are approximate.", "A shell's centre is the mean energy of the middle 80% of its filled states, over all its element's atoms, and its marks are the means around their 10% and 90% points. Its count includes its share of the bonds, so a formally empty shell has one too.", "r²SCAN puts Gd's filled 4f states about 3 eV too high, and its empty ones too low.", "Energies are from the Fermi level, and states are counted down to −12 eV, or −17 for Ce 5d and Gd 5d. A shell may have gaps between its marks, so its centre is a mean and needn't be a level. Weight in a distant band can pull a mark far out, and the centre too.", "Densities of states are of both spins, and are converged to about 5%, except beside narrow peaks and in dips. Those at the Fermi level are averaged over about 0.1 eV, so beside a steep edge they take in its tail.", "The rest of the states lies in shells that aren't named, such as most elements' outer s, or in no orbital, as between the atoms. Most metals' empty p shells aren't projected on, so their neighbours' counts and shares take in part of that weight.", "The d shells of Ce and Gd are wide enough to take in part of the neighbours' states, so their weight in the filled states and at the Fermi level can be too high.", "These states are calculated without spin–orbit coupling, which would split Ce 4f, Gd 4f and Pt 5d.", "The remaining notes are on the crystal's structure and ground state.", "r²SCAN leaves the 4f electron of trivalent Ce at the Fermi level, which can make an insulator a metal. A partly filled 4f shell has several states in r²SCAN, and a calculation can end in one that is up to 0.1 eV per atom above the lowest.", "r²SCAN can choose the wrong magnetic order in a metal."], "caution": "The crystal's structure or ground state is in some doubt; see the notes after the results.", "values": {"filled_shells": {"Ce 5d": {"electrons_per_atom": 2.7, "centre_eV": -3.76, "lower_mark_eV": -5.8, "upper_mark_eV": -0.9}, "Ce 4f": {"electrons_per_atom": 1.0, "centre_eV": -2.04, "lower_mark_eV": -4.2, "upper_mark_eV": -0.3}, "Gd 5d": {"electrons_per_atom": 2.2, "centre_eV": -3.51, "lower_mark_eV": -5.6, "upper_mark_eV": -0.9}, "Gd 4f": {"electrons_per_atom": 7.1, "centre_eV": -4.27, "lower_mark_eV": -4.6, "upper_mark_eV": -3.8}, "Pt 5d": {"electrons_per_atom": 8.9, "centre_eV": -3.11, "lower_mark_eV": -5.1, "upper_mark_eV": -1.1}}, "states_at_the_fermi_level_per_eV_per_atom": 0.43, "mean_states_per_eV_per_atom_in_ranges_from_the_fermi_level": {"−1.5 to 0 eV": 0.8, "−0.3 to 0 eV": 0.62, "0 to 0.3 eV": 0.28, "0 to 1.5 eV": 1.24}, "shares_at_the_fermi_level_percent": {"Pt 5d": 62, "Ce 4f": 13, "Ce 5d": 5, "Gd 5d": 5, "the rest": 15}, "states_at_the_fermi_level_per_eV_per_atom_of_its_element": {"Ce 5d": 0.16, "Ce 4f": 0.45, "Gd 5d": 0.15, "Gd 4f": 0.008, "Pt 5d": 0.36}}, "structure": {"cell": {"a": 4.135, "c": 8.247}, "sites": [["Ce", "1a", 0, 0, 0], ["Gd", "1b", 0, 0, 0.5], ["Pt", "1c", 0.5, 0.5, 0], ["Pt", "1d", 0.5, 0.5, 0.5], ["Pt", "4i", 0, 0.5, 0.248]], "relaxed_in": "r²SCAN", "starting_structure": "a guess, made by putting other elements into another crystal's structure, and relaxing or resizing it with learned potentials"}, "ground_state": {"method": "r²SCAN", "program": "our DFT code", "energy_above_hull_meV_per_atom": 0, "magnetic_order": "antiferromagnetic", "kind_of_order_is_decided_in_this_method": false}, "notes_on_the_results": {"notes": ["Within 1.5 eV of the Fermi level the density of states, per eV and atom and averaged over about 0.1 eV, is highest (6.15) at +0.60 eV. It stays above half of that from +0.48 to +0.72 eV. Within 1.5 eV of the Fermi level it is lowest (0.060) at the upper end of that range.", "The remaining notes are on the crystal's structure and ground state.", "The magnetic order is undecided, since the lowest states are too close to rank with confidence."]}, "run_times": {"this_property": ["Our DFT code, r²SCAN single point with density of states (16 atoms, 180 k-points, 968-point k-mesh for the density of states, spin-polarised): 15 min on 16 vCPUs (Intel Xeon).", "Our DFT code, r²SCAN single point with density of states (16 atoms, 567 k-points, 968-point k-mesh for the density of states, spin-polarised): 6.5 min on 32 vCPUs (AMD EPYC).", "Together these used 7.4 vCPU-hours."]}}